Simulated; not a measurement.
{"material": "C2/m SrBi₂O₄(100) on Fm-3m MgS(100)", "family": "junctions of semiconductors and insulators", "design": {"substrate": "MgS", "film": "SrBi2O4", "fit": 1}, "method": "One abrupt interface between two stoichiometric slabs in vacuum, at 0 K, with the film strained to the substrate. Indices are on the axes of each space group's standard setting. Each crystal was relaxed beforehand in r²SCAN+rVV10 in VASP. The learned potential PET-MAD ranked its faces and endings, and with D3 chose the arrangement, and but for magnetic metals and some other magnets set the film's thinning and inner displacements and each slab's far face, which DFT holds as they are. r²SCAN+rVV10 in our DFT code (PAW, 480 eV, dipole correction) relaxed up to 6 Å on each side of the interface, and the same atoms of each slab alone, for up to three pairs of endings. The values are those of the pair with the highest work of separation less the cost of its two cuts, which is the potential's less what the bare slabs gain in DFT. Band edges are those of the unstrained bulk crystals in HSE06, plus any spin–orbit shift from r²SCAN in VASP, lined up by the atoms' potentials in each slab's middle, and followed to the interface along any field there.", "check_against_measurements": {"summary": "The valence offsets were compared with published measurements on 103 pairs, whatever face was measured, and the conduction offsets on 40, many of them derived from measured gaps. They were 0.91 and 0.93 eV off (root mean square). Half of the valence offsets were within 0.38 eV, but 19 missed by over 1 eV, and the worst by 3.9 eV. Sorted afterwards, those with a face that is said to be made neutral by a partly filled plane, or with a warning of a field, did no better than predicting no change, and those with a gap of over 6 eV were about 1.2 eV off. The work and the dipole are unchecked. About a fifth of the library was added after this comparison: most of its magnets, ordered alloys and semimetals, every crystal of over 24 atoms, and those with Pr, Nd or a noble gas.", "properties": {"valence offset": {"bar": "missed, with a mean error in a change of 0.92 eV, against a bar of 0.35 and 1.76 for predicting no change", "least_change_taken_as_resolved": "0.95 eV"}, "conduction offset": {"bar": "missed, with a mean error in a change of 0.70 eV, against a bar of 0.35 and 1.42 for predicting no change", "least_change_taken_as_resolved": "0.95 eV"}}}, "known_limit": "Our DFT code often warns that a k-mesh, which is shifted off Γ, lacks the crystal's symmetry. For 107 bulk crystals with that warning, the HSE06 gaps were within 0.1 eV of VASP's. Its effect on the slabs is untested.", "warnings": ["Nothing tests how far the two crystals would react in time, or whether this interface could be grown. Other faces, endings or oxygen contents can give very different values."], "substrate": {"formula": "MgS", "space_group": "Fm-3m", "lattice_lengths_A": [5.18, 5.18, 5.18], "face": "(100)", "cells_in_the_ending": 1, "outer_planes_before_relaxing": "MgS, MgS at 2.6 Å", "on_the_relaxed_bare_face": "each element's outermost atom lies at a depth of 0.0 Å for S and 0.2 Å for Mg", "hse06_gap_eV": 3.83, "r2scan_rvv10_gap_without_spin_orbit_coupling_eV": 3.46, "spin_orbit_coupling_included": false, "bare_ionisation_energy_eV": 6.0, "bare_electron_affinity_eV": 2.16}, "film": {"formula": "SrBi2O4", "space_group": "C2/m", "lattice_lengths_A": [19.207, 4.337, 6.036], "face": "(100)", "cells_in_the_ending": 1, "outer_planes_before_relaxing": "BiO₂, Bi at 0.4 Å, O at 1.9 Å, O at 2.5 Å", "on_the_relaxed_bare_face": "each element's outermost atom lies at a depth of 0.0 Å for Bi, 0.3 Å for O and 3.1 Å for Sr", "note": "The lattice lengths are the unstrained crystal's, and the bare levels the strained film's.", "hse06_gap_eV": 3.53, "r2scan_rvv10_gap_without_spin_orbit_coupling_eV": 2.99, "spin_orbit_coupling_included": true, "bare_ionisation_energy_eV": 5.42, "bare_electron_affinity_eV": 1.88}, "fit": "3 cells of SrBi₂O₄(100) on 6 of MgS(100), with [011] along [011], in 80.5 Å² and 168 atoms; the film is strained by +4.1% and −1.5% in the plane and −0.7% along its normal", "values": {"valence_offset_eV": -0.62, "conduction_offset_eV": -0.93, "work_of_separation_J_per_m2": 0.33, "shortest_distance_across_A": 2.11, "interface_dipole_eV": -1.21, "alignment": "staggered (type II), with the lower conduction edge in SrBi₂O₄ and the higher valence edge in MgS"}, "standard_errors": {}, "definitions": {"valence_offset_eV": "The film's valence edge less the substrate's.", "conduction_offset_eV": "The film's conduction edge less the substrate's.", "work_of_separation_J_per_m2": "The energy to part the interface into two relaxed slabs, with the film still strained.", "shortest_distance_across_A": "The shortest distance between an atom of the substrate and one of the film.", "interface_dipole_eV": "How far joining raises the film's levels against the substrate's, from where a common vacuum level puts them."}, "search": ["the learned potential PET-MAD, with D3's dispersion, relaxed 32 placings, and has a work of separation of 0.39 J/m² for this one", "MgS ends, before relaxing and in one cell of its face, in MgS, MgS at 2.6 Å", "SrBi₂O₄ ends, before relaxing and in one cell of its face, in BiO₂, Bi at 0.4 Å, O at 1.9 Å, O at 2.5 Å"], "other_endings": [], "bonding": "shortest distance across 2.11 Å (O–Mg, the film's atom first); contacts within 1.17 times their covalent radii and 0.7 Å of both atoms' shortest: O–Mg 2.5 per nm² at 2.11–2.14 Å", "structure": {"cell_A": [[7.326, 0.0, 0.0], [0.0, 10.989, 0.0], [0.0, 0.0, 48.0]], "symbols": "Mg S Mg S Mg S Mg S Mg S Mg S Mg S Mg S Mg S Mg S Mg S Mg S Mg S Mg S Mg S Mg S Mg S Mg S Mg S Mg S Mg S Mg S Mg S Mg S Mg S Mg S Mg S Mg S Mg S Mg S Mg S Mg S Mg S Mg S Mg S Mg S Mg S Mg S Mg S Mg S Mg S Mg S Bi O O Bi O O Sr Sr O O Bi O O Bi Bi O O Bi O O Sr Sr O O Bi O O Bi Bi O O Bi O O Sr Sr O O Bi O O Bi Bi O O Bi O O Sr Sr O O Bi O O Bi Bi O O Bi O O Sr Sr O O Bi O O Bi Bi O O Bi O O Sr Sr O O Bi O O Bi", "substrate_atoms": 84, "positions_from_the_learned_potential_A": [[3.66, 3.66, 6.77], [1.83, 1.83, 6.59], [1.83, 1.83, 9.2], [7.33, 3.66, 9.28], [0.0, 0.0, 11.84], [1.83, 1.83, 11.84], [1.83, 1.83, 14.43], [3.66, 0.0, 14.43], [0.0, 0.0, 17.02], [1.83, 1.83, 17.02], [1.77, 1.84, 19.6], [7.32, 10.98, 19.65], [0.02, 0.09, 22.6], [1.87, 1.84, 22.13], [3.66, 7.32, 6.77], [1.83, 5.49, 6.59], [1.83, 5.49, 9.2], [7.33, 7.32, 9.28], [0.0, 3.66, 11.84], [1.83, 5.49, 11.84], [1.83, 5.49, 14.43], [3.66, 3.66, 14.43], [0.0, 3.66, 17.02], [1.83, 5.49, 17.02], [1.81, 5.46, 19.66], [0.0, 3.67, 19.63], [7.3, 3.57, 22.71], [1.86, 5.5, 22.35], [3.66, 10.99, 6.77], [1.83, 9.15, 6.59], [1.83, 9.16, 9.2], [7.33, 10.99, 9.28], [0.0, 7.33, 11.84], [1.83, 9.16, 11.84], [1.83, 9.16, 14.43], [3.66, 7.33, 14.43], [0.0, 7.33, 17.02], [1.83, 9.16, 17.02], [1.81, 9.19, 19.66], [0.01, 7.33, 19.58], [0.02, 7.32, 22.03], [1.83, 9.16, 22.33], [7.32, 3.66, 6.77], [5.49, 1.83, 6.59], [5.49, 1.83, 9.2], [3.66, 3.66, 9.28], [3.66, 0.0, 11.84], [5.49, 1.83, 11.84], [5.49, 1.83, 14.43], [7.33, 0.0, 14.43], [3.66, 0.0, 17.02], [5.49, 1.83, 17.02], [5.55, 1.84, 19.65], [3.66, 10.99, 19.56], [3.66, 10.96, 22.01], [5.41, 1.83, 22.23], [7.32, 7.32, 6.77], [5.49, 5.49, 6.59], [5.49, 5.49, 9.2], [3.66, 7.32, 9.28], [3.66, 3.66, 11.84], [5.49, 5.49, 11.84], [5.49, 5.49, 14.43], [7.33, 3.66, 14.43], [3.66, 3.66, 17.02], [5.49, 5.49, 17.02], [5.53, 5.47, 19.64], [3.67, 3.67, 19.56], [3.67, 3.7, 22.0], [5.54, 5.5, 22.28], [7.32, 10.99, 6.77], [5.49, 9.15, 6.59], [5.49, 9.16, 9.2], [3.66, 10.99, 9.28], [3.66, 7.33, 11.84], [5.49, 9.16, 11.84], [5.49, 9.16, 14.43], [7.33, 7.33, 14.43], [3.66, 7.33, 17.02], [5.49, 9.16, 17.02], [5.51, 9.19, 19.64], [3.66, 7.32, 19.6], [3.67, 7.33, 22.07], [5.48, 9.15, 22.27], [0.53, 8.22, 41.41], [7.14, 6.04, 41.14], [2.27, 7.03, 41.08], [1.58, 4.82, 41.03], [7.28, 8.64, 39.52], [3.99, 8.46, 39.02], [6.92, 6.21, 38.36], [5.82, 9.82, 37.9], [1.44, 7.56, 37.25], [5.45, 7.4, 36.74], [1.37, 7.55, 35.24], [0.69, 5.35, 35.12], [5.59, 10.01, 35.09], [0.0, 0.49, 34.82], [7.19, 5.97, 31.94], [1.6, 7.45, 31.68], [1.62, 4.78, 31.64], [5.82, 9.9, 31.53], [1.74, 10.05, 30.03], [5.72, 9.91, 29.52], [1.37, 7.64, 28.86], [5.14, 7.59, 28.45], [0.68, 5.26, 27.7], [7.3, 8.93, 27.26], [3.17, 8.98, 25.79], [2.47, 6.78, 25.85], [4.93, 7.72, 25.76], [6.65, 9.1, 25.34], [2.97, 0.9, 41.41], [2.25, 9.71, 41.14], [4.71, 10.69, 41.08], [4.02, 8.49, 41.03], [2.4, 1.31, 39.52], [6.43, 1.13, 39.02], [2.04, 9.87, 38.36], [0.94, 2.5, 37.9], [3.89, 0.24, 37.25], [0.57, 0.07, 36.74], [3.82, 0.23, 35.24], [3.13, 9.01, 35.12], [0.71, 2.68, 35.09], [2.44, 4.15, 34.82], [2.31, 9.64, 31.94], [4.04, 0.12, 31.68], [4.06, 8.44, 31.64], [0.94, 2.57, 31.53], [4.18, 2.73, 30.03], [0.86, 2.56, 29.53], [3.82, 0.32, 28.78], [0.27, 0.26, 28.46], [3.23, 9.03, 27.8], [2.13, 1.39, 27.19], [5.63, 1.57, 25.43], [5.0, 10.41, 25.73], [0.02, 0.39, 24.7], [1.87, 1.94, 25.21], [5.41, 4.56, 41.41], [4.69, 2.38, 41.14], [7.15, 3.37, 41.08], [6.47, 1.16, 41.03], [4.84, 4.98, 39.52], [1.55, 4.79, 39.02], [4.48, 2.54, 38.36], [3.38, 6.16, 37.9], [6.33, 3.9, 37.25], [3.01, 3.74, 36.74], [6.26, 3.89, 35.24], [5.58, 1.69, 35.12], [3.15, 6.34, 35.09], [4.89, 7.82, 34.82], [4.75, 2.31, 31.94], [6.49, 3.79, 31.68], [6.5, 1.11, 31.64], [3.38, 6.23, 31.53], [6.63, 6.39, 30.03], [3.28, 6.23, 29.52], [6.24, 3.95, 28.87], [2.66, 3.94, 28.43], [5.9, 1.72, 27.46], [4.76, 5.14, 27.35], [0.75, 5.38, 25.68], [0.06, 3.16, 24.77], [2.45, 4.06, 25.74], [4.21, 5.56, 25.46]], "relaxed_positions_A": [[3.66, 3.66, 6.77], [1.83, 1.83, 6.59], [1.83, 1.83, 9.2], [7.33, 3.66, 9.28], [0.0, 0.0, 11.84], [1.83, 1.83, 11.84], [1.83, 1.83, 14.43], [3.66, 0.0, 14.43], [0.0, 0.0, 17.02], [1.83, 1.83, 17.02], [1.77, 1.84, 19.6], [7.32, 10.98, 19.66], [0.01, 0.1, 22.6], [1.87, 1.85, 22.14], [3.66, 7.32, 6.77], [1.83, 5.49, 6.59], [1.83, 5.49, 9.2], [7.33, 7.32, 9.28], [0.0, 3.66, 11.84], [1.83, 5.49, 11.84], [1.83, 5.49, 14.43], [3.66, 3.66, 14.43], [0.0, 3.66, 17.02], [1.83, 5.49, 17.02], [1.81, 5.46, 19.65], [0.0, 3.68, 19.64], [7.3, 3.57, 22.71], [1.86, 5.5, 22.38], [3.66, 10.99, 6.77], [1.83, 9.15, 6.59], [1.83, 9.16, 9.2], [7.33, 10.99, 9.28], [0.0, 7.33, 11.84], [1.83, 9.16, 11.84], [1.83, 9.16, 14.43], [3.66, 7.33, 14.43], [0.0, 7.33, 17.02], [1.83, 9.16, 17.02], [1.81, 9.19, 19.65], [0.01, 7.33, 19.6], [0.02, 7.32, 22.04], [1.83, 9.16, 22.35], [7.32, 3.66, 6.77], [5.49, 1.83, 6.59], [5.49, 1.83, 9.2], [3.66, 3.66, 9.28], [3.66, 0.0, 11.84], [5.49, 1.83, 11.84], [5.49, 1.83, 14.43], [7.33, 0.0, 14.43], [3.66, 0.0, 17.02], [5.49, 1.83, 17.02], [5.55, 1.84, 19.64], [3.66, 10.99, 19.57], [3.66, 10.97, 22.02], [5.41, 1.84, 22.24], [7.32, 7.32, 6.77], [5.49, 5.49, 6.59], [5.49, 5.49, 9.2], [3.66, 7.32, 9.28], [3.66, 3.66, 11.84], [5.49, 5.49, 11.84], [5.49, 5.49, 14.43], [7.33, 3.66, 14.43], [3.66, 3.66, 17.02], [5.49, 5.49, 17.02], [5.53, 5.47, 19.64], [3.67, 3.68, 19.57], [3.67, 3.7, 22.01], [5.54, 5.51, 22.3], [7.32, 10.99, 6.77], [5.49, 9.15, 6.59], [5.49, 9.16, 9.2], [3.66, 10.99, 9.28], [3.66, 7.33, 11.84], [5.49, 9.16, 11.84], [5.49, 9.16, 14.43], [7.33, 7.33, 14.43], [3.66, 7.33, 17.02], [5.49, 9.16, 17.02], [5.51, 9.19, 19.64], [3.66, 7.32, 19.62], [3.67, 7.33, 22.08], [5.47, 9.16, 22.28], [0.53, 8.21, 41.42], [7.14, 6.03, 41.14], [2.27, 7.02, 41.09], [1.59, 4.81, 41.04], [7.28, 8.63, 39.53], [3.99, 8.45, 39.03], [6.92, 6.2, 38.37], [5.83, 9.81, 37.91], [1.45, 7.55, 37.26], [5.46, 7.39, 36.74], [1.38, 7.54, 35.24], [0.7, 5.34, 35.13], [5.6, 10.0, 35.1], [0.01, 0.48, 34.83], [7.2, 5.96, 31.95], [1.61, 7.44, 31.68], [1.62, 4.77, 31.65], [5.82, 9.89, 31.54], [1.74, 10.04, 30.04], [5.73, 9.9, 29.53], [1.37, 7.63, 28.86], [5.15, 7.58, 28.45], [0.68, 5.26, 27.72], [7.31, 8.93, 27.26], [3.16, 8.98, 25.81], [2.46, 6.78, 25.88], [4.93, 7.72, 25.76], [6.64, 9.1, 25.33], [2.97, 0.88, 41.42], [2.26, 9.7, 41.14], [4.72, 10.68, 41.09], [4.03, 8.48, 41.04], [2.4, 1.3, 39.53], [6.43, 1.12, 39.03], [2.04, 9.86, 38.37], [0.94, 2.49, 37.91], [3.89, 0.23, 37.26], [0.57, 0.06, 36.74], [3.82, 0.22, 35.24], [3.14, 9.0, 35.13], [0.71, 2.67, 35.1], [2.45, 4.14, 34.83], [2.31, 9.63, 31.95], [4.05, 0.11, 31.68], [4.06, 8.43, 31.65], [0.94, 2.56, 31.54], [4.19, 2.72, 30.04], [0.87, 2.55, 29.54], [3.82, 0.32, 28.79], [0.27, 0.25, 28.46], [3.23, 9.03, 27.82], [2.14, 1.39, 27.2], [5.62, 1.58, 25.45], [4.99, 10.41, 25.75], [0.01, 0.39, 24.72], [1.87, 1.93, 25.22], [5.42, 4.55, 41.42], [4.7, 2.37, 41.14], [7.16, 3.35, 41.09], [6.47, 1.15, 41.04], [4.84, 4.97, 39.53], [1.55, 4.78, 39.03], [4.48, 2.53, 38.37], [3.38, 6.15, 37.91], [6.33, 3.89, 37.26], [3.01, 3.73, 36.74], [6.26, 3.88, 35.24], [5.58, 1.68, 35.13], [3.16, 6.33, 35.1], [4.89, 7.81, 34.83], [4.75, 2.3, 31.95], [6.49, 3.78, 31.68], [6.51, 1.1, 31.65], [3.38, 6.22, 31.54], [6.63, 6.38, 30.04], [3.29, 6.22, 29.53], [6.24, 3.94, 28.88], [2.66, 3.94, 28.42], [5.89, 1.71, 27.47], [4.76, 5.14, 27.35], [0.75, 5.38, 25.7], [0.06, 3.16, 24.79], [2.45, 4.05, 25.76], [4.19, 5.56, 25.46]], "largest_force_eV_per_A": 0.066}, "run_times": ["structure search with the learned potential PET-MAD and D3 (168 atoms): 256 s on 16 vCPUs (AMD EPYC).", "r²SCAN+rVV10 potentials and edges of a bulk crystal in our DFT code, 2 runs (2 to 14 atoms): 3 to 9 s each on 16 vCPUs (AMD EPYC).", "HSE06 band edges of a bulk crystal in our DFT code, 2 runs (2 to 14 atoms): 4 to 13 s each on 16 vCPUs (AMD EPYC).", "r²SCAN+rVV10 relaxation of a slab in our DFT code, 3 runs (84 to 168 atoms): 41 to 160 s each on 16 vCPUs (AMD EPYC, Intel Xeon).", "r²SCAN+rVV10 single point of a slab in our DFT code, 3 runs (84 to 168 atoms): 31 to 197 s each on 16 vCPUs (AMD EPYC)."]}